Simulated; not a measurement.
{"formula": "Sr6Ir5O15", "space_group": "R32", "property": "Bader charges", "method": {"name": "r²SCAN, with Bader's analysis of the density", "program": "our DFT code", "known_error": "In our tests on over 100 crystals, our DFT code's and VASP's mean charges of an element differed by 0.01 e in the median, and by about 0.3 e at most, in perchlorates, where our DFT code's match a calculation with all the electrons."}, "notes": ["Sites are numbered by element in the order of the structure's list, and are given only where an element's atoms differ by 0.05 e or more.", "A Bader charge is not an oxidation state: in a salt it's usually smaller, and in an alloy it also counts how the atoms share the space.", "Our own script averages the atoms' charges, and gives any maximum of the density on a bond between two like atoms of a non-metal or metalloid to those atoms.", "The values leave out spin–orbit coupling.", "The remaining notes are on the crystal's structure and ground state.", "The ground state's two gaps alone don't show whether spin–orbit coupling has inverted the bands.", "With spin–orbit coupling a gap in r²SCAN is usually too narrow, unless the bands are inverted, so it needn't be nearer the real one than the gap without.", "The magnetic orders were compared without spin–orbit coupling, which is strong on Ir, and can change which is lowest.", "r²SCAN can choose the wrong magnetic order, or give one to a crystal that really has none."], "caution": "The crystal's structure or ground state is in some doubt; see the notes after the results.", "structure": {"cell": {"a": 9.604, "c": 13.398}, "sites": [["Sr", "9d", 0.6459, 0, 0], ["Sr", "9e", 0.3245, 0, 0.5], ["Ir", "3a", 0, 0, 0], ["Ir", "6c", 0, 0, 0.2113], ["Ir", "6c", 0, 0, 0.4061], ["O", "9e", 0.8317, 0, 0.5], ["O", "18f", 0.016, 0.1747, 0.6879], ["O", "18f", 0.038, 0.8705, 0.1086]], "relaxed_in": "r²SCAN", "starting_structure": "a guess, made by putting other elements into another crystal's structure, and relaxing or resizing it with learned potentials"}, "values": {"mean_charges_e": {"Sr": 1.64, "Ir": 1.44, "O": -1.14}, "charges_of_unlike_sites_e": {"Ir1": 1.47, "Ir2": 1.4, "Ir3": 1.47, "O1": -1.13, "O2": -1.17, "O3": -1.11}, "mean_basin_volumes_Å3": {"Sr": 16.5, "Ir": 13.2, "O": 12.8}}, "ground_state": {"method": "r²SCAN", "program": "our DFT code", "energy_above_hull_meV_per_atom": 46, "magnetic_order": "ferromagnetic", "kind_of_order_is_decided_in_this_method": false}, "notes_on_the_results": {"notes": ["The remaining notes are on the crystal's structure and ground state.", "The magnetic order is undecided, since the lowest states are too close to rank with confidence. The spins lie 7.1 Å or more apart and hardly couple, so they would be paramagnetic at all but the lowest temperatures.", "A distortion to a lower symmetry strains the crystal by up to 0.2% and shifts atoms by up to 0.05 Å, which is averaged out in the structure that is given.", "Without a U, the gap in r²SCAN of a compound with moments on an open d shell can be several times too narrow."]}, "run_times": {"this_property": ["Our DFT code, r²SCAN single point with Bader charges (26 atoms, 120 k-points, spin-polarised): 94 s on 16 vCPUs (AMD EPYC)."]}}